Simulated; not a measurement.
{"series": "The ideal strength of fluorite-type crystals in uniaxial strain normal to (1 0 0)", "what_changes": "the crystal", "about": "These values are gathered from the members' own records, and the series may have further members that aren't given here. A pair of members is compared in the methods that have both. The methods disagree on it if two put it in opposite orders, each by more than any stated margin, and it's otherwise too close to tell if one is within that margin. Signs are counted likewise. A percentage is null where the mean size is within the margin. Agreement between methods doesn't show that they're right.", "quantities": [{"quantity": "the peak stress, in GPa", "methods_and_checks": ["The ideal strength is the first peak of the true stress against the engineering strain, along a path that keeps the cell's periodicity and the symmetry that the load leaves. It is an upper bound for a crystal with no defects, and real ones usually fail far below it. Each functional followed its own path in VASP 6.6.1 (a patched build). Values of this sort haven't been checked against measurements."], "members": [{"member": "fluorite-type CoSi2", "note": "In r²SCAN the path becomes unstable at about 25.2% strain and 31.1 GPa, which is 83% of its highest stress, by a soft phonon at q = (1, 0, 0). Beyond that the crystal would leave this path. It may fail there, or turn into a less symmetric form that carries more, which wasn't followed. At the highest stress, r²SCAN has a state with moments of up to 1.85 μB that is 107.0 meV an atom lower. On the same structure its stress is about 23.9 GPa, against 37.4 without spin.", "r2SCAN": 37.4, "PBEsol": 37.5, "RPBE": 31.6}, {"member": "fluorite-type PtAl2", "note": "In r²SCAN the path becomes unstable at about 24.1% strain and 26.3 GPa, which is 82% of its highest stress, by a soft phonon at q = (0.5, 0.5, -0.5). Beyond that the crystal would leave this path. It may fail there, or turn into a less symmetric form that carries more, which wasn't followed.", "r2SCAN": 32.2, "PBEsol": 31.4, "RPBE": 26.7}], "agreement": {"margin": 0.2, "all methods": {"on_each_member's_sign": {"agree": 2, "disagree": 0}, "on_each_pair's_order": {"agree": 1, "disagree": 0}}, "PBEsol against r2SCAN": {"on_each_member's_sign": {"agree": 2, "disagree": 0}, "on_each_pair's_order": {"agree": 1, "disagree": 0}, "mean_difference": -0.35, "mean_absolute_difference_as_percent_of_the_mean_size": 1.3, "mean_absolute_difference_in_changes_between_members_as_percent_of_their_mean_size": 17.3}, "RPBE against r2SCAN": {"on_each_member's_sign": {"agree": 2, "disagree": 0}, "on_each_pair's_order": {"agree": 1, "disagree": 0}, "mean_difference": -5.65, "mean_absolute_difference_as_percent_of_the_mean_size": 16.2, "mean_absolute_difference_in_changes_between_members_as_percent_of_their_mean_size": 5.8}}}, {"quantity": "the strain at the peak, in per cent", "methods_and_checks": ["The ideal strength is the first peak of the true stress against the engineering strain, along a path that keeps the cell's periodicity and the symmetry that the load leaves. It is an upper bound for a crystal with no defects, and real ones usually fail far below it. Each functional followed its own path in VASP 6.6.1 (a patched build). Values of this sort haven't been checked against measurements."], "members": [{"member": "fluorite-type CoSi2", "note": "In r²SCAN the path becomes unstable at about 25.2% strain and 31.1 GPa, which is 83% of its highest stress, by a soft phonon at q = (1, 0, 0). Beyond that the crystal would leave this path. It may fail there, or turn into a less symmetric form that carries more, which wasn't followed. At the highest stress, r²SCAN has a state with moments of up to 1.85 μB that is 107.0 meV an atom lower. On the same structure its stress is about 23.9 GPa, against 37.4 without spin.", "r2SCAN": 48.0, "PBEsol": 48.0, "RPBE": 48.0}, {"member": "fluorite-type PtAl2", "note": "In r²SCAN the path becomes unstable at about 24.1% strain and 26.3 GPa, which is 82% of its highest stress, by a soft phonon at q = (0.5, 0.5, -0.5). Beyond that the crystal would leave this path. It may fail there, or turn into a less symmetric form that carries more, which wasn't followed.", "r2SCAN": 48.0, "PBEsol": 45.0, "RPBE": 45.0}], "agreement": {"margin": 2.0, "all methods": {"on_each_member's_sign": {"agree": 2, "disagree": 0}, "on_each_pair's_order": {"agree": 0, "disagree": 0, "too_close_to_tell": 1}}, "PBEsol against r2SCAN": {"on_each_member's_sign": {"agree": 2, "disagree": 0}, "on_each_pair's_order": {"agree": 0, "disagree": 0, "too_close_to_tell": 1}, "mean_difference": -1.5, "mean_absolute_difference_as_percent_of_the_mean_size": 3.1, "mean_absolute_difference_in_changes_between_members_as_percent_of_their_mean_size": null}, "RPBE against r2SCAN": {"on_each_member's_sign": {"agree": 2, "disagree": 0}, "on_each_pair's_order": {"agree": 0, "disagree": 0, "too_close_to_tell": 1}, "mean_difference": -1.5, "mean_absolute_difference_as_percent_of_the_mean_size": 3.1, "mean_absolute_difference_in_changes_between_members_as_percent_of_their_mean_size": null}}}]}